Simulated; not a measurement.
{"formula": "AgPt2S3", "space_group": "P-3m1", "property": "effective masses", "method": {"name": "r²SCAN without spin–orbit coupling or phonons, as the bare bands' conductivity masses, averaged over each edge's carriers at 300 K", "program": "The DFT code and BoltzTraP2 26.3.1"}, "notes": ["A carrier's mass is the harmonic mean over directions.", "The distance to the next band is the least at one k-point, among the states within 0.1 eV of the edge.", "Spin–orbit coupling on its heavy atoms can change the masses markedly.", "Coordinates of k are in the reciprocal axes of the conventional cell.", "The remaining notes are on the crystal's structure and ground state.", "r²SCAN puts Cu's and Ag's filled d levels too high, so such a compound's gap is typically 0.6 to 1.1 eV too narrow, and can close."], "caution": "Some of these results are doubtful; see the notes after them.", "structure": {"cell": {"a": 7.096, "c": 5.154}, "sites": [["Ag", "2d", "1/3", "2/3", 0.3771], ["Pt", "1a", 0, 0, 0], ["Pt", "3e", 0.5, 0, 0], ["S", "6i", 0.1727, 0.8273, 0.7713]], "relaxed_in": "r²SCAN", "starting_structure": "a guess, made by putting other elements into a structure that a learned potential had relaxed, and scaling its cell"}, "values": {"electron_mass_mₑ": 0.28, "electron_masses_by_direction_mₑ": {"in the ab plane": 0.21, "along c": 0.81}, "electron_density_of_states_mass_mₑ": 1.1, "effective_density_of_conduction_states_at_300_K_per_cm3": 3.1e+19, "conduction_bottom_at": "L", "distance_to_the_next_conduction_band_eV": 1.15, "hole_mass_mₑ": 0.77, "hole_masses_by_direction_mₑ": {"in the ab plane": 0.69, "along c": 1.0}, "hole_density_of_states_mass_mₑ": 1.9, "effective_density_of_valence_states_at_300_K_per_cm3": 6.4e+19, "valence_top_at": "near k = (0.33, 0.33, 0.29)", "distance_to_the_next_valence_band_eV": 0.35}, "ground_state": {"method": "r²SCAN", "program": "dft", "energy_above_hull_meV_per_atom": 0, "magnetic_order": "none"}, "notes_on_the_results": {"notes": ["The gap of these bands, 0.46 eV, is well under HSE06's with spin–orbit coupling, 0.87, so a light band's mass is probably too light."], "on_the_method": {"known_error": "These bands' gap is far from HSE06's, which our tests don't cover, and a light band's mass can then be off by a factor of two or more."}}, "run_times": {"this_property": ["r²SCAN single point with band energies, 2 runs (12 atoms, 150 k-points): 10 s (bands at 1 k-point) and 16 s (bands at 37 k-points) on 4 vCPUs (AMD EPYC).", "r²SCAN single point with band energies, 5 runs (12 atoms, 150 k-points): from 10 s (bands at 256 k-points) to 15 s (bands at 320 k-points) on 16 vCPUs (AMD EPYC), summing to 62 s.", "BoltzTraP2, band interpolation and Boltzmann transport (12 atoms, 4 bands, 737 irreducible k-points): 22 s on 4 vCPUs (AMD EPYC).", "Together these used 20 vCPU-minutes."]}}